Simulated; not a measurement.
{"series": "Wet etching by H₃O⁺ (hydrolysis), with 4 further water molecules: Si(OH)₃ bound to SiH₃ through a bridge", "what_changes": "the bridge", "about": "These values are gathered from the members' own records, and the series may have further members that aren't given here. A pair of members is compared in the methods that have both. The methods disagree on it if two put it in opposite orders, each by more than any stated margin, and it's otherwise too close to tell if one is within that margin. Signs are counted likewise. A percentage is null where the mean size is within the margin. Agreement between methods doesn't show that they're right.", "quantities": [{"quantity": "the free-energy barrier at 25 °C, in kJ/mol, as the largest rise from the separate reactants, their complex or an intermediate", "methods_and_checks": ["Each cluster is a free molecule, whose name gives the bond that breaks after a dash, or as atoms 1 and 2 of its SMILES, and one step's rate isn't a film's etch rate. The functionals' values are def2-TZVPD single points by PySCF 2.15.1, in SMD water unless another continuum is named, on B3LYP-D4's structures, which a learned potential proposed, and with B3LYP-D4's vibrations. Any CCSD(T) is Psi4 1.11's DLPNO, with MP2's correction to the basis limit and ωB97M-V's solvation. The separate reactants are the cluster alone, and the etchant with its waters, each at 1 mol/L but for water, which is pure. Every method's barrier is along the path whose top is the lowest found by ωB97M-V, though it may start from a minimum beside that path, and every method's highest free energy is on that same path, which needn't be the lowest by the other methods. These calculations missed their check against measurements. ωB97M-V's barriers are 13 kJ/mol (17%) off on average for molecules in water, and order 49 of 53 clearly different pairs rightly, but its differences are about as far off as the measured ones are large. Against films' etch rates it's 27 kJ/mol (30%) off for Si, Ge and their compounds, and 44 (54%) too low for metals' oxides. It orders only 24 of 35 clear pairs of films rightly, and wrongly makes nitride faster than silica in dilute HF, and Ge slower than Si in H₂O₂.", {"for": ["Si(OH)₃–OSiH₃", "Si(OH)₃–CH₂SiH₃"], "about": "H₃O⁺ has to stay beside the bond, and one of its own few waters attacks, so its barrier is probably higher than in a bath. "}, "Water's own path also runs in such a bath, so a barrier above water's doesn't mean that this etchant slows the step."], "members": [{"member": "Si(OH)₃–OSiH₃", "note": "Associative.", "PBE0-D3(BJ)": 81.3, "r²SCAN-D4": 76.7, "LC-ωPBE-D3(BJ)": 82.1, "ωB97M-V in C-PCM": 83.3}, {"member": "Si(OH)₃–NHSiH₃", "note": "Associative.", "ωB97M-V": 33.5, "PBE0-D3(BJ)": 35.5, "r²SCAN-D4": 32.3, "LC-ωPBE-D3(BJ)": 36.1, "ωB97M-V in C-PCM": 33.1}, {"member": "Si(OH)₃–CH₂SiH₃", "note": "Direct.", "ωB97M-V": 160.7, "PBE0-D3(BJ)": 151.2, "r²SCAN-D4": 142.6, "LC-ωPBE-D3(BJ)": 162.3, "ωB97M-V in C-PCM": 156.8}]}, {"quantity": "the path's highest free energy above the separate reactants at 25 °C, in kJ/mol", "methods_and_checks": ["Each cluster is a free molecule, whose name gives the bond that breaks after a dash, or as atoms 1 and 2 of its SMILES, and one step's rate isn't a film's etch rate. The functionals' values are def2-TZVPD single points by PySCF 2.15.1, in SMD water unless another continuum is named, on B3LYP-D4's structures, which a learned potential proposed, and with B3LYP-D4's vibrations. Any CCSD(T) is Psi4 1.11's DLPNO, with MP2's correction to the basis limit and ωB97M-V's solvation. The separate reactants are the cluster alone, and the etchant with its waters, each at 1 mol/L but for water, which is pure. Every method's barrier is along the path whose top is the lowest found by ωB97M-V, though it may start from a minimum beside that path, and every method's highest free energy is on that same path, which needn't be the lowest by the other methods. These calculations missed their check against measurements. ωB97M-V's barriers are 13 kJ/mol (17%) off on average for molecules in water, and order 49 of 53 clearly different pairs rightly, but its differences are about as far off as the measured ones are large. Against films' etch rates it's 27 kJ/mol (30%) off for Si, Ge and their compounds, and 44 (54%) too low for metals' oxides. It orders only 24 of 35 clear pairs of films rightly, and wrongly makes nitride faster than silica in dilute HF, and Ge slower than Si in H₂O₂.", {"for": ["Si(OH)₃–OSiH₃", "Si(OH)₃–CH₂SiH₃"], "about": "H₃O⁺ has to stay beside the bond, and one of its own few waters attacks, so its barrier is probably higher than in a bath. "}, "Water's own path also runs in such a bath, so a barrier above water's doesn't mean that this etchant slows the step."], "members": [{"member": "Si(OH)₃–OSiH₃", "PBE0-D3(BJ)": 81.3, "r²SCAN-D4": 76.7, "LC-ωPBE-D3(BJ)": 82.1, "ωB97M-V in C-PCM": 83.3}, {"member": "Si(OH)₃–NHSiH₃", "ωB97M-V": 33.5, "PBE0-D3(BJ)": 35.5, "r²SCAN-D4": 32.3, "LC-ωPBE-D3(BJ)": 36.1, "ωB97M-V in C-PCM": 33.1}, {"member": "Si(OH)₃–CH₂SiH₃", "ωB97M-V": 160.7, "PBE0-D3(BJ)": 151.2, "r²SCAN-D4": 142.6, "LC-ωPBE-D3(BJ)": 162.3, "ωB97M-V in C-PCM": 156.8}]}]}